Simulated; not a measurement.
{"formula": "Ag(AsF6)F", "space_group": "Imma", "property": "effective masses", "method": {"name": "r²SCAN without spin–orbit coupling or phonons, as the bare bands' conductivity masses, averaged over each edge's carriers at 300 K", "program": "The DFT code and BoltzTraP2 26.3.1", "known_error": "We have no test on magnets or on bands as narrow as its holes', whose masses depend strongly on the functional, and whose real carriers often hop as small polarons."}, "notes": ["A carrier's mass is the harmonic mean over directions.", "The distance to the next band is the least at one k-point, among the states within 0.1 eV of the edge.", "The moments are held in their order, which a real crystal may have lost at 300 K. Another order, even of nearly the same energy, can halve or double a heavy mass.", "Values are capped at 50 mₑ. A heavier mass is only rough, and the interpolation's noise can make it far too light.", "Coordinates of k are in the reciprocal axes of the conventional cell.", "The remaining notes are on the crystal's structure and ground state.", "r²SCAN can choose the wrong magnetic order, or give one to a crystal that really has none."], "caution": "Some of these results are doubtful; see the notes after them.", "values": {"electron_mass_mₑ": 2.2, "electron_masses_by_direction_mₑ": {"along a": 0.76, "along b": 36, "along c": "over 50"}, "electron_density_of_states_mass_mₑ": 7.4, "effective_density_of_conduction_states_at_300_K_per_cm3": 5.1e+20, "conduction_bottom_at": "zone-boundary point k = (0.5, 0, 0.5)", "distance_to_the_next_conduction_band_of_its_spin_eV": 4.08, "hole_mass_mₑ": 13, "hole_masses_by_direction_mₑ": {"along a": 4.7, "along b": "over 50", "along c": "over 50"}, "hole_density_of_states_mass_mₑ": 21, "effective_density_of_valence_states_at_300_K_per_cm3": 2.5e+21, "valence_top_at": "zone-boundary point k = (0, 1, 0)", "distance_to_the_next_valence_band_of_its_spin_eV": 0.1}, "structure": {"cell": {"a": 7.554, "b": 11.202, "c": 6.528}, "sites": [["Ag", "4c", 0.25, 0.25, 0.25], ["As", "4a", 0, 0, 0], ["F", "4e", 0, 0.25, 0.3576], ["F", "8h", 0, 0.0011, 0.262], ["F", "16j", 0.1646, 0.1112, 0.9983]], "relaxed_in": "r²SCAN", "starting_structure": "a guess, made by putting other elements into another crystal's structure, and relaxing or resizing it with learned potentials"}, "ground_state": {"method": "r²SCAN", "program": "dft", "energy_above_hull_meV_per_atom": 0, "magnetic_order": "antiferromagnetic"}, "notes_on_the_results": {"notes": ["Electrons, whose edge lies at the zone-boundary point k = (0.5, 0, 0.5): 0.76 mₑ along a, 36.2 along b and 110 along c, with a harmonic mean of 2.22. Their density-of-states mass, with all bands and valleys, is 7.44 mₑ. At the edge's own wavevector, the next band of its spin lies 4.70 eV higher. Among the states within 0.1 eV of the edge, that vertical distance falls to about 4.08 eV.", "The valence band comes within 0.02 eV of its top at the zone-boundary point k = (0.5, 0, 0.5) too.", "Holes, whose edge lies at the zone-boundary point k = (0, 1, 0): 4.71 mₑ along a, 110 along b and 270 along c, with a harmonic mean of 13.3. Their band comes within 0.02 eV of that edge at the zone-boundary point k = (0.5, 0, 0.5), where the gap counts as direct. Their density-of-states mass, with all bands and valleys, is 21.5 mₑ. At the edge's own wavevector, the next band of its spin lies 0.26 eV lower. Among the states within 0.1 eV of the edge, that vertical distance falls to about 0.10 eV.", "The gap of these bands, 1.15 eV, is well under HSE06's, 3.03, so their edges may be other states than the real ones, or have other shapes.", "The remaining notes are on the crystal's structure and ground state.", "Without a U, the gap in r²SCAN of a compound with moments on an open d shell can be several times too narrow."]}, "run_times": {"this_property": ["r²SCAN single point with band energies, 6 runs (18 atoms, 144 k-points, spin-polarised): from 19 s (bands at 1 k-point) to 57 s (bands at 291 k-points) on 16 vCPUs (AMD EPYC), summing to 4.2 min.", "BoltzTraP2, band interpolation and Boltzmann transport (18 atoms, 8 bands, 592 irreducible k-points): 10 s on 4 vCPUs (AMD EPYC).", "Together these used 68 vCPU-minutes."]}}